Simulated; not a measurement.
{"material": "amorphous Al₃₂Si₃₂Ta₂₂Y₁₄ oxide", "family": "silicate, aluminate and oxynitride glasses", "design": {"Al": 32, "Mg": 0, "Sr": 0, "La": 0, "Y": 14, "Sc": 0, "Ta": 22, "Ti": 0, "nitrogen": 0}, "nominal_atomic_percent": {"Al": 11.11, "Si": 11.11, "Ta": 7.64, "Y": 4.86, "O": 65.28}, "method": "One small cell of this glass, which a learned potential quenched from the melt. r²SCAN in the DFT code relaxed the atoms without spin, in a cell whose volume the potential had set, and HSE06 was run on the result. A gap lies between a cell's highest filled and lowest empty levels at Γ, so tail and defect states count. The formation energy is from the elements' crystals and O₂ and N₂ molecules, with no correction. The quench is many orders of magnitude faster than any real melt's, and the glass has no hydrogen or pores, so a deposited film may be denser or lighter. This composition may crystallise or unmix when it is really melted.", "check_against_measurements": "None of these values has been checked against measurements.", "atoms_in_the_cell": {"Al": 8, "O": 51, "Si": 9, "Ta": 6, "Y": 4}, "shows_crystalline_order": false, "formation_energy_ev_per_atom": -3.099, "r2scan_gap_ev": 4.11, "hse06_gap_ev": 5.263, "relaxation": {"converged": true, "steps": 12, "energy_change_ev": -0.247, "largest_force_left_ev_per_angstrom": 0.034}, "structure_from_the_learned_potential": {"cubic_cell_side_angstrom": 10.283, "positions_angstrom": {"Al": [[2.072, 9.514, 8.52], [6.316, 5.488, 2.216], [2.041, 8.422, 3.896], [0.378, 5.916, 3.47], [4.29, 9.859, 3.191], [6.283, 7.224, 9.866], [9.046, 6.271, 8.888], [8.562, 2.955, 9.189]], "O": [[5.542, 8.719, 10.212], [6.951, 9.902, 7.679], [8.565, 2.764, 0.606], [3.77, 1.008, 4.239], [3.144, 9.627, 9.97], [5.53, 2.885, 4.37], [5.169, 0.839, 9.199], [0.31, 4.54, 2.308], [5.989, 9.777, 3.59], [4.911, 5.157, 6.207], [7.749, 9.329, 1.653], [8.374, 4.208, 6.321], [6.998, 6.726, 1.14], [5.479, 5.935, 9.078], [9.496, 6.848, 0.167], [0.743, 7.779, 5.215], [0.105, 8.775, 1.806], [1.614, 7.02, 2.878], [2.589, 6.782, 0.245], [5.605, 6.311, 3.626], [4.685, 0.52, 1.518], [3.796, 8.514, 4.45], [3.34, 2.965, 5.858], [2.794, 9.236, 2.349], [2.661, 3.169, 2.877], [0.477, 2.099, 2.169], [5.97, 7.723, 6.366], [4.509, 3.602, 8.166], [2.906, 6.294, 5.286], [9.829, 0.454, 6.546], [7.127, 2.301, 8.286], [2.323, 8.129, 7.429], [7.594, 7.435, 8.537], [9.562, 2.85, 4.3], [2.507, 5.077, 7.54], [9.938, 2.121, 8.65], [8.563, 8.289, 6.304], [0.598, 2.813, 6.339], [1.804, 0.753, 7.696], [10.271, 6.389, 7.682], [9.101, 6.75, 3.216], [5.324, 1.287, 6.549], [8.587, 9.847, 4.027], [2.099, 3.63, 0.368], [5.08, 4.524, 1.404], [7.605, 4.377, 2.667], [7.514, 1.541, 2.713], [0.39, 5.135, 5.12], [8.322, 4.692, 8.968], [1.167, 10.01, 4.398], [0.869, 8.919, 9.626]], "Si": [[7.223, 8.386, 7.196], [4.6, 1.992, 5.296], [3.726, 4.204, 6.892], [1.434, 3.407, 1.789], [7.381, 10.22, 2.964], [0.443, 1.547, 7.425], [6.16, 1.027, 7.932], [4.685, 10.053, 0.042], [9.735, 3.845, 5.603]], "Ta": [[8.82, 7.72, 1.657], [8.797, 2.982, 2.413], [4.72, 6.892, 5.114], [9.805, 9.35, 5.308], [1.791, 8.328, 0.895], [1.536, 6.609, 6.689]], "Y": [[6.568, 4.495, 7.631], [1.539, 1.885, 4.304], [3.665, 4.974, 9.921], [4.836, 2.64, 2.389]]}}, "structure_relaxed_by_dft": {"cubic_cell_side_angstrom": 10.283, "positions_angstrom": {"Al": [[2.021, 9.493, 8.515], [6.36, 5.462, 2.224], [2.076, 8.391, 3.872], [0.386, 5.903, 3.437], [4.299, 9.875, 3.155], [6.269, 7.242, 9.915], [9.074, 6.261, 8.939], [8.543, 2.93, 9.207]], "O": [[5.496, 8.738, 10.201], [6.921, 9.907, 7.685], [8.591, 2.793, 0.628], [3.718, 0.982, 4.217], [3.1, 9.641, 9.946], [5.432, 2.876, 4.15], [5.087, 0.831, 9.102], [0.291, 4.545, 2.25], [5.996, 9.791, 3.54], [4.906, 5.146, 6.173], [7.731, 9.322, 1.578], [8.383, 4.26, 6.337], [7.012, 6.729, 1.158], [5.473, 5.962, 9.095], [9.55, 6.778, 0.232], [0.744, 7.776, 5.251], [0.113, 8.787, 1.795], [1.621, 7.01, 2.86], [2.56, 6.787, 0.236], [5.614, 6.303, 3.636], [4.668, 0.571, 1.463], [3.839, 8.516, 4.432], [3.378, 2.925, 5.869], [2.827, 9.211, 2.32], [2.504, 3.31, 3.201], [0.505, 2.083, 2.218], [6.024, 7.693, 6.402], [4.523, 3.634, 8.175], [2.944, 6.354, 5.267], [9.802, 0.58, 6.338], [7.099, 2.313, 8.299], [2.338, 8.092, 7.451], [7.608, 7.443, 8.599], [9.618, 2.915, 4.331], [2.509, 5.052, 7.485], [9.869, 1.991, 8.675], [8.613, 8.329, 6.407], [0.593, 2.893, 6.437], [1.716, 0.695, 7.634], [0.043, 6.375, 7.747], [9.128, 6.773, 3.206], [5.424, 1.363, 6.443], [8.57, 9.648, 3.962], [2.446, 3.475, 0.69], [5.092, 4.579, 1.371], [7.65, 4.362, 2.702], [7.682, 1.469, 2.771], [0.406, 5.174, 5.119], [8.329, 4.681, 8.992], [1.146, 9.942, 4.332], [0.832, 8.88, 9.61]], "Si": [[7.245, 8.384, 7.252], [4.611, 2.002, 5.184], [3.745, 4.177, 6.876], [1.447, 3.402, 1.941], [7.4, 10.169, 2.914], [0.374, 1.551, 7.399], [6.136, 1.052, 7.884], [4.649, 10.081, 0.004], [9.74, 3.904, 5.626]], "Ta": [[8.848, 7.738, 1.656], [8.82, 2.955, 2.434], [4.754, 6.909, 5.121], [9.797, 9.322, 5.275], [1.783, 8.327, 0.872], [1.538, 6.607, 6.673]], "Y": [[6.56, 4.554, 7.647], [1.461, 1.838, 4.431], [3.669, 5.018, 9.896], [4.44, 2.747, 2.243]]}}, "run_times": ["a learned potential's quench at 7 K/ps in LAMMPS, 4 melts to a run, 4 runs (397 to 400 atoms): 3,955 to 4,462 s each on 4 vCPUs (AMD EPYC).", "a learned potential's quench of 6 small cells in LAMMPS (78 atoms): 250 s on 4 vCPUs (AMD EPYC).", "r²SCAN relaxation, 6 runs (78 to 83 atoms): 28 to 87 s each on 16 vCPUs (AMD EPYC).", "r²SCAN single point, 6 runs (78 to 83 atoms): 6 to 11 s each on 16 vCPUs (AMD EPYC).", "HSE06 single point, 6 runs (78 to 83 atoms): 14 to 30 s each on 16 vCPUs (AMD EPYC, Intel Xeon)."]}